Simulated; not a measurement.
{"material": "Fd-3m YRh₂(110) on Pnma YFeO₃(100)", "family": "metals on semiconductors and insulators", "design": {"substrate": "YFeO3", "film": "YRh2", "fit": 1}, "method": "One abrupt interface between two stoichiometric slabs in vacuum, at 0 K, with the film strained to the substrate. Indices are on the axes of each space group's standard setting. Each crystal was relaxed beforehand in r²SCAN+rVV10 in VASP. The learned potential PET-MAD ranked its faces and endings, and with D3 chose the arrangement, and but for magnetic metals and some other magnets set the film's thinning and inner displacements and each slab's far face, which DFT holds as they are. r²SCAN+rVV10 in our DFT code (PAW, 480 eV, dipole correction) relaxed up to 6 Å on each side of the interface, and the same atoms of each slab alone, for up to three pairs of endings. The values are those of the pair with the highest work of separation less the cost of its two cuts, which is the potential's less what the bare slabs gain in DFT. Band edges are those of the unstrained bulk crystals in HSE06, plus any spin–orbit shift from r²SCAN in VASP, lined up by the atoms' potentials in each slab's middle, and followed to the interface along any field there.", "check_against_measurements": {"summary": "The barriers were compared with published measurements on 249 pairs, whatever face was measured and with a pair's two barriers related by its measured gap, and were 0.45 eV off for electrons and 0.53 for holes (root mean square), with the largest misses on wide gaps. Their differences between two substrates under one metal beat predicting none, though for electrons only narrowly without the gaps of over 5 eV, but those between two metals on one substrate didn't: they were 0.44 eV off against 0.38, though 70% of those measured at 0.2 eV or more had the right sign. The works were compared with those of 62 pairs, mostly from liquid drops on ceramics or glass and then raised by 28% (the median by which the solid metals' calculated surface energies exceed their liquids' measured surface tensions), and were 0.76 J/m² too high on average, most of all on nitrides, SiC and diamond, and their differences were worse than predicting none (1.04 against 0.54 J/m²). The dipole is unchecked. Where two metals' barriers were calculated to differ by 0.65 eV or more, the measured difference was typically a third of that, so a ranking of metals is the calculation's, and may not hold in real contacts. The 25 electron barriers that were calculated at 0.6 eV or less, with 1.5 eV or more for holes, were 0.5 eV too low on average. About a fifth of the library was added after this comparison: most of its magnets, ordered alloys and semimetals, every crystal of over 24 atoms, and those with Pr, Nd or a noble gas. Eleven electron barriers with those metals, seven of them Cr's, were then 0.77 eV off, or 0.43 without Cr on BN, which was 2.2 eV too low. Three more were stopped unfinished.", "properties": {"electron barrier": {"bar": "missed, with an error in a change of substrate of 0.63 eV, against a bar of 0.40 and 1.31 for predicting no change", "least_change_taken_as_resolved": "0.65 eV"}, "hole barrier": {"bar": "missed, with an error in a change of substrate of 0.80 eV, against a bar of 0.40 and 1.71 for predicting no change", "least_change_taken_as_resolved": "0.8 eV"}}, "failed": {"a barrier's change between two metals on one substrate": "an error of 0.44 eV, against a bar of 0.40 and 0.38 for predicting no change", "work of separation": "an error in a change of 1.04 J/m², against a bar of 0.45 and 0.54 for predicting no change"}}, "known_limit": "Against measurements of liquid metals on crystals with a gap, this method's works of separation did worse than predicting no change. They are those of ideal, clean faces, and can be many times the measured ones, above all on diamond, SiC and nitrides.", "warnings": ["HSE06 can miss a magnet's gap by over 1 eV. It makes those of iron(III)'s and chromium(III)'s oxides too wide, and those of manganese(II)'s compounds too narrow.", "Nothing tests how far the two crystals would react in time, or whether this interface could be grown. Other faces, endings or oxygen contents can give very different values."], "caution": "Some of these results are doubtful; see the notes after them.", "substrate": {"formula": "YFeO3", "space_group": "Pnma", "lattice_lengths_A": [5.588, 7.568, 5.253], "face": "(100)", "cells_in_the_ending": 1, "outer_planes_before_relaxing": "O₂, YO at 0.8 Å, Fe₂O at 1.2 Å, Y at 1.5 Å", "on_the_relaxed_bare_face": "each element's outermost atom lies at a depth of 0.0 Å for O, 0.6 Å for Y and 0.9 Å for Fe", "space_group_note": "The group is that without the spins. The cell was relaxed in a magnetic order of lower symmetry.", "hse06_gap_eV": 3.63, "r2scan_rvv10_gap_without_spin_orbit_coupling_eV": 1.64, "spin_orbit_coupling_included": false, "bare_ionisation_energy_eV": 6.86, "bare_electron_affinity_eV": 3.23}, "film": {"formula": "YRh2", "space_group": "Fd-3m", "lattice_lengths_A": [7.482, 7.482, 7.482], "face": "(110)", "cells_in_the_ending": 1, "outer_planes_before_relaxing": "Rh, Y₂Rh₂ at 1.3 Å, Rh₂ at 2.6 Å (the cut goes through a plane of Rh₂, and leaves it partly filled, with Rh)", "on_the_relaxed_bare_face": "each element's outermost atom lies at a depth of 0.0 Å for Rh and 1.0 Å for Y", "note": "The lattice lengths are the unstrained crystal's, and the bare levels the strained film's.", "bare_work_function_eV": 4.0}, "fit": "1 cell of YRh₂(110) on 1 of YFeO₃(100), with [1-10] along [001], in 39.8 Å² and 110 atoms; the film is strained by +1.1% and −0.7% in the plane and −0.2% along its normal", "values": {"electron_barrier_eV": 0.83, "hole_barrier_eV": 2.8, "work_of_separation_J_per_m2": 2.54, "shortest_distance_across_A": 2.21, "interface_dipole_eV": -0.05}, "standard_errors": {"work_of_separation_J_per_m2": 0.01, "electron_barrier_eV": 0.23, "hole_barrier_eV": 0.23, "interface_dipole_eV": 0.39, "shortest_distance_across_A": 0.04}, "definitions": {"electron_barrier_eV": "The substrate's conduction edge less the Fermi level.", "hole_barrier_eV": "The Fermi level less the substrate's valence edge.", "work_of_separation_J_per_m2": "The energy to part the interface into two relaxed slabs, with the film still strained.", "shortest_distance_across_A": "The shortest distance between an atom of the substrate and one of the film.", "interface_dipole_eV": "How far joining raises the film's levels against the substrate's, from where a common vacuum level puts them.", "standard_errors": "Rough allowances for tied endings, a field in a slab, charge in r²SCAN's bands or a semimetal's gap on the k-mesh. They aren't statistical, and leave out the method's own error."}, "search": ["the learned potential PET-MAD, with D3's dispersion, relaxed 30 placings of 3 pairs of endings, and has a work of separation of 2.45 J/m² for this one", "YFeO₃ ends, before relaxing and in one cell of its face, in O₂, YO at 0.8 Å, Fe₂O at 1.2 Å, Y at 1.5 Å", "YRh₂ ends, before relaxing and in one cell of its face, in Rh, Y₂Rh₂ at 1.3 Å, Rh₂ at 2.6 Å (the cut goes through a plane of Rh₂, and leaves it partly filled, with Rh)", "the potential has no spin, and was given Ga in place of Fe"], "other_endings": ["in the same DFT with YRh₂ ending in Y₂Rh₂, Rh₂ at 1.3 Å, Y₂Rh₂ at 2.6 Å, which ranks 0.05 J/m² behind: electron barrier 1.07 eV, hole barrier 2.56 eV, dipole −0.73 eV and work of separation 2.51 J/m², with a bare work function of 3.57 eV for YRh₂ and Y–O nearest across (its joined cell's furthest atom, of Fe, moved 1.81 Å; less sure, for a rearranged joined cell and the start of a reaction or of mixing)", "in the same DFT with YRh₂ ending in Rh₂, Y₂Rh₂ at 1.3 Å, Rh₂ at 2.6 Å, which ranks 0.15 J/m² behind: electron barrier 0.86 eV, hole barrier 2.77 eV, dipole +0.09 eV and work of separation 2.41 J/m², with a bare work function of 4.18 eV for YRh₂ and Rh–O nearest across (its joined cell's furthest atom, of Y, moved 0.74 Å; less sure, for charge in r²SCAN's own bands and the start of a reaction or of mixing)", "another pair of endings ties with the first, in this ranking or in the potential's alone, so its values could have come first"], "bonding": "shortest distance across 2.21 Å (Y–O, the film's atom first); contacts within 1.17 times their covalent radii and 0.7 Å of both atoms' shortest: Y–O 10.1 per nm² at 2.21–2.33 Å, Rh–O 5.0 per nm² at 2.25–2.42 Å, Rh–Fe 2.5 per nm² at 2.43 Å, Rh–Y 5.0 per nm² at 3.12–3.32 Å", "magnetism": ["bulk YFeO₃ is antiferromagnetic, with 4.0 µB on Fe, which came lowest from 4 collinear starts in VASP's r²SCAN before it was relaxed, by 82 meV for each magnetic atom; longer and non-collinear orders weren't tried, and the real crystal's may differ", "in our DFT code's spheres, which differ from VASP's, its magnetic atoms nearest the interface have 3.2 to 3.4 µB on Fe, against 3.6 µB on Fe at the bare face; inside the slab they have 3.8 µB on Fe", "YFeO₃'s cells are counted as magnetic ones, and its slab's moments needn't cancel", "YFeO₃'s edges leave out spin–orbit coupling", "with spins started as in the bulk, the joined cell has 0.6 µB, and its parts 0.0"], "moments_of_the_structures_atoms_bohr_magnetons": [0.18, -0.18, -0.0, -0.0, -3.6, 3.6, 0.0, -0.0, -0.01, 0.01, 0.06, -0.05, 0.0, 0.0, 3.74, -3.74, -0.0, 0.0, -0.01, 0.01, 0.02, -0.02, 0.0, -0.0, -3.79, 3.79, -0.0, -0.0, 0.01, -0.01, -0.01, 0.01, 0.0, -0.0, 3.79, -3.79, 0.0, 0.0, -0.01, 0.01, 0.01, -0.01, 0.0, -0.0, -3.79, 3.79, -0.0, -0.0, 0.01, -0.01, -0.01, 0.01, 0.0, -0.0, 3.79, -3.78, 0.0, -0.0, -0.0, 0.01, 0.01, -0.02, 0.0, -0.0, -3.77, 3.76, 0.0, 0.0, 0.06, 0.01, 0.03, 0.06, -0.0, 0.01, 3.41, -3.23, 0.05, -0.0, -0.06, 0.04, -0.0, 0.0, 0.0, 0.0, 0.01, 0.0, 0.01, -0.0, -0.0, 0.0, 0.0, 0.01, -0.0, -0.0, -0.0, -0.0, -0.01, -0.01, 0.03, -0.0, -0.0, -0.01, 0.01, 0.02, -0.0, 0.0, -0.01, -0.0, -0.1, 0.33], "structure": {"cell_A": [[5.253, 0.0, 0.0], [0.0, 7.568, 0.0], [0.0, 0.0, 50.4]], "symbols": "O O Y O Fe Fe O Y O O O O Y O Fe Fe O Y O O O O Y O Fe Fe O Y O O O O Y O Fe Fe O Y O O O O Y O Fe Fe O Y O O O O Y O Fe Fe O Y O O O O Y O Fe Fe O Y O O O O Y O Fe Fe O Y O O Rh Y Y Rh Rh Rh Rh Y Y Rh Rh Rh Rh Y Y Rh Rh Rh Rh Y Y Rh Rh Rh Rh Y Y Rh Rh Rh", "substrate_atoms": 80, "positions_from_the_learned_potential_A": [[4.38, 3.64, 7.67], [4.38, 0.15, 7.67], [5.13, 5.68, 8.29], [2.1, 1.89, 8.28], [2.77, 0.13, 8.64], [2.77, 3.66, 8.64], [2.96, 5.67, 8.61], [5.23, 1.89, 8.76], [1.09, 4.18, 9.61], [1.09, 7.17, 9.61], [3.65, 3.39, 10.31], [3.65, 0.38, 10.31], [2.5, 5.68, 10.91], [0.59, 1.89, 11.06], [0.04, 0.03, 11.29], [0.04, 3.75, 11.29], [4.73, 5.68, 11.41], [2.74, 1.89, 11.7], [1.6, 4.21, 12.41], [1.6, 7.14, 12.41], [4.24, 3.35, 12.98], [4.24, 0.43, 12.98], [0.1, 5.68, 13.68], [2.05, 1.89, 13.86], [2.63, 0.0, 14.07], [2.63, 3.78, 14.07], [3.21, 5.68, 14.29], [5.15, 1.89, 14.46], [1.01, 4.21, 15.17], [1.01, 7.14, 15.17], [3.64, 3.35, 15.77], [3.64, 0.43, 15.77], [2.53, 5.68, 16.47], [0.58, 1.89, 16.65], [0.0, 0.0, 16.87], [0.0, 3.78, 16.87], [4.67, 5.68, 17.08], [2.73, 1.89, 17.26], [1.62, 4.21, 17.96], [1.62, 7.14, 17.96], [4.24, 3.35, 18.57], [4.24, 0.43, 18.57], [0.1, 5.68, 19.27], [2.05, 1.89, 19.44], [2.63, 0.0, 19.66], [2.63, 3.78, 19.66], [3.21, 5.68, 19.88], [5.15, 1.89, 20.05], [1.01, 4.21, 20.75], [1.01, 7.14, 20.75], [3.64, 3.35, 21.36], [3.64, 0.43, 21.36], [2.53, 5.68, 22.06], [0.58, 1.89, 22.24], [0.0, 0.0, 22.46], [0.0, 3.78, 22.46], [4.67, 5.68, 22.67], [2.73, 1.89, 22.85], [1.62, 4.21, 23.55], [1.62, 7.14, 23.55], [4.24, 3.37, 24.16], [4.25, 0.41, 24.16], [0.11, 5.68, 24.81], [2.07, 1.89, 25.05], [2.62, 7.57, 25.23], [2.64, 3.8, 25.21], [3.21, 5.69, 25.45], [5.16, 1.88, 25.61], [1.04, 4.23, 26.25], [0.98, 7.11, 26.39], [3.69, 3.4, 26.95], [3.58, 0.42, 26.94], [2.58, 5.68, 27.65], [0.61, 1.96, 27.76], [5.11, 7.42, 27.96], [0.13, 3.81, 27.91], [4.71, 5.55, 28.41], [2.74, 2.03, 28.46], [1.69, 4.16, 28.95], [2.03, 7.0, 29.38], [0.47, 0.86, 42.73], [0.47, 5.79, 41.63], [3.09, 0.38, 41.77], [4.4, 3.0, 41.47], [1.78, 3.0, 41.47], [3.09, 4.97, 40.45], [0.47, 1.13, 40.23], [3.09, 2.04, 38.98], [0.46, 3.96, 38.98], [1.79, 6.79, 39.04], [4.39, 6.79, 39.04], [0.46, 1.08, 37.65], [3.09, 4.88, 37.75], [0.46, 5.83, 36.37], [3.09, 0.16, 36.37], [4.4, 2.99, 36.37], [1.78, 2.99, 36.37], [3.08, 4.89, 35.06], [0.48, 1.15, 35.04], [3.09, 2.05, 33.79], [0.48, 4.03, 33.67], [1.78, 6.79, 33.72], [4.42, 6.76, 33.79], [0.43, 1.02, 32.43], [3.16, 4.89, 32.4], [0.62, 5.49, 30.51], [3.12, 0.07, 31.21], [4.35, 2.94, 31.15], [1.8, 2.91, 31.34], [0.35, 1.1, 29.9]], "relaxed_positions_A": [[4.38, 3.64, 7.67], [4.38, 0.15, 7.67], [5.13, 5.68, 8.29], [2.1, 1.89, 8.28], [2.77, 0.13, 8.64], [2.77, 3.66, 8.64], [2.96, 5.67, 8.61], [5.23, 1.89, 8.76], [1.09, 4.18, 9.61], [1.09, 7.17, 9.61], [3.65, 3.39, 10.31], [3.65, 0.38, 10.31], [2.5, 5.68, 10.91], [0.59, 1.89, 11.06], [0.04, 0.03, 11.29], [0.04, 3.75, 11.29], [4.73, 5.68, 11.41], [2.74, 1.89, 11.7], [1.6, 4.21, 12.41], [1.6, 7.14, 12.41], [4.24, 3.35, 12.98], [4.24, 0.43, 12.98], [0.1, 5.68, 13.68], [2.05, 1.89, 13.86], [2.63, 0.0, 14.07], [2.63, 3.78, 14.07], [3.21, 5.68, 14.29], [5.15, 1.89, 14.46], [1.01, 4.21, 15.17], [1.01, 7.14, 15.17], [3.64, 3.35, 15.77], [3.64, 0.43, 15.77], [2.53, 5.68, 16.47], [0.58, 1.89, 16.65], [0.0, 0.0, 16.87], [0.0, 3.78, 16.87], [4.67, 5.68, 17.08], [2.73, 1.89, 17.26], [1.62, 4.21, 17.96], [1.62, 7.14, 17.96], [4.24, 3.35, 18.57], [4.24, 0.43, 18.57], [0.1, 5.68, 19.27], [2.05, 1.89, 19.44], [2.63, 0.0, 19.66], [2.63, 3.78, 19.66], [3.21, 5.68, 19.88], [5.15, 1.89, 20.05], [1.01, 4.21, 20.75], [1.01, 7.14, 20.75], [3.64, 3.35, 21.36], [3.64, 0.43, 21.36], [2.53, 5.68, 22.06], [0.58, 1.89, 22.24], [0.0, 0.0, 22.46], [0.0, 3.78, 22.46], [4.67, 5.68, 22.67], [2.73, 1.89, 22.85], [1.62, 4.21, 23.55], [1.62, 7.14, 23.55], [4.24, 3.36, 24.16], [4.26, 0.44, 24.19], [0.11, 5.66, 24.84], [2.04, 1.88, 25.05], [2.62, 7.57, 25.25], [2.61, 3.79, 25.25], [3.24, 5.68, 25.5], [5.15, 1.95, 25.67], [0.99, 4.18, 26.31], [1.02, 7.06, 26.37], [3.62, 3.4, 27.01], [3.56, 0.45, 27.01], [2.52, 5.63, 27.66], [0.57, 1.78, 27.86], [5.12, 7.43, 27.92], [0.0, 3.77, 28.1], [4.62, 5.68, 28.53], [2.68, 2.05, 28.43], [1.69, 4.13, 29.09], [1.89, 7.04, 29.38], [0.35, 0.87, 42.75], [0.35, 5.8, 41.64], [2.98, 0.39, 41.79], [4.29, 3.01, 41.48], [1.66, 3.01, 41.49], [2.98, 4.97, 40.46], [0.36, 1.14, 40.24], [2.98, 2.05, 38.99], [0.35, 3.97, 38.99], [1.67, 6.8, 39.06], [4.28, 6.8, 39.06], [0.35, 1.08, 37.66], [2.98, 4.89, 37.76], [0.35, 5.84, 36.38], [2.98, 0.16, 36.38], [4.29, 3.0, 36.38], [1.66, 3.0, 36.38], [2.97, 4.9, 35.08], [0.34, 1.14, 35.07], [2.97, 2.07, 33.77], [0.36, 4.04, 33.65], [1.67, 6.81, 33.77], [4.29, 6.79, 33.77], [0.36, 1.08, 32.51], [3.02, 4.88, 32.44], [0.51, 5.51, 30.48], [3.0, 0.08, 31.19], [4.25, 2.98, 31.2], [1.67, 2.91, 31.26], [0.2, 1.11, 29.98]], "largest_force_eV_per_A": 0.068}, "notes_on_the_results": {"warnings": ["The Fermi level has reached r²SCAN's own conduction band, whose carriers hold it back, so the barriers are less sure. The edges are read just behind the relaxed atoms."]}, "run_times": ["structure search with the learned potential PET-MAD and D3 (110 atoms): 258 s on 16 vCPUs (AMD EPYC).", "r²SCAN+rVV10 potentials and edges of a bulk crystal in our DFT code (20 atoms): 20 s on 16 vCPUs (Intel Xeon).", "HSE06 band edges of a bulk crystal in our DFT code (20 atoms): 21 s on 16 vCPUs (AMD EPYC).", "r²SCAN+rVV10 relaxation of a slab in our DFT code, 7 runs (30 to 110 atoms): 69 to 3,208 s each on 16 vCPUs (Intel Xeon).", "r²SCAN+rVV10 single point of a slab in our DFT code, 3 runs (110 atoms): 209 to 664 s each on 60 vCPUs (AMD EPYC, Intel Xeon).", "r²SCAN+rVV10 single point of a slab in our DFT code, 4 runs (30 to 80 atoms): 45 to 169 s each on 16 vCPUs (Intel Xeon)."]}